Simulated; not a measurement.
{"formula": "La3HfN4", "space_group": "Cmmm", "property": "orbital make-up of the electronic states", "method": {"name": "r²SCAN, with Löwdin's projections of the states", "program": "our DFT code", "known_error": "In our tests on 61 crystals, our DFT code and VASP agreed within 0.05 eV on a centre and 1 point on a share nine times in ten, but another choice of orbitals often changes a share by 10 to 60% of itself, and typically moves a centre by 0.1 eV, or by 0.3 for an early metal's d and 0.7 for a metal's p."}, "notes": ["Our DFT code projects the states on free atoms' orbitals, made orthogonal by Löwdin's method, and our own script averages over energy, so counts and shares are approximate.", "A shell's centre is the mean energy of the middle 80% of its filled states, over all its element's atoms, and its marks are the means around their 10% and 90% points. Its count includes its share of the bonds, so a formally empty shell has one too.", "What a shell has below the lowest energy that is counted, as in the 2s bands of N, O and F, is left out, so its count can be short.", "Energies are from the Fermi level, and states are counted down to −12 eV. A shell may have gaps between its marks, so its centre is a mean and needn't be a level. Weight in a distant band can pull a mark far out, and the centre too.", "Densities of states are of both spins, and are converged to about 5%, except beside narrow peaks and in dips. Those at the Fermi level are averaged over about 0.1 eV, so beside a steep edge they take in its tail.", "The rest of the states lies in shells that aren't named, such as most elements' outer s, or in no orbital, as between the atoms. Most metals' empty p shells aren't projected on, so their neighbours' counts and shares take in part of that weight.", "The d shell of La is wide enough to take in part of the neighbours' states, so its weight in the filled states and at the Fermi level can be too high.", "The f shell of La is empty in the free atom, so its count is mixed in from other states, and its weight in the filled states and at the Fermi level depends much on the projection.", "These states are calculated without spin–orbit coupling, which would split Hf 5d."], "values": {"filled_shells": {"La 5d": {"electrons_per_atom": 1.5, "centre_eV": -2.74, "lower_mark_eV": -4.2, "upper_mark_eV": -0.8}, "La 4f": {"electrons_per_atom": 0.2, "centre_eV": -2.28, "lower_mark_eV": -3.9, "upper_mark_eV": -0.8}, "Hf 5d": {"electrons_per_atom": 2.0, "centre_eV": -3.11, "lower_mark_eV": -4.1, "upper_mark_eV": -1.5}, "N 2p": {"electrons_per_atom": 4.0, "centre_eV": -2.81, "lower_mark_eV": -4.1, "upper_mark_eV": -1.6}}, "states_at_the_fermi_level_per_eV_per_atom": 0.19, "mean_states_per_eV_per_atom_in_ranges_from_the_fermi_level": {"−1.5 to 0 eV": 0.19, "−0.3 to 0 eV": 0.18, "0 to 0.3 eV": 0.25, "0 to 1.5 eV": 0.31}, "shares_at_the_fermi_level_percent": {"La 5d": 61, "N 2p": 17, "Hf 5d": 11, "La 4f": 9, "the rest": 2}, "states_at_the_fermi_level_per_eV_per_atom_of_its_element": {"La 5d": 0.31, "La 4f": 0.049, "Hf 5d": 0.17, "N 2p": 0.064}}, "structure": {"cell": {"a": 7.225, "b": 10.203, "c": 3.551}, "sites": [["La", "2a", 0, 0, 0], ["La", "4f", 0.25, 0.25, 0.5], ["Hf", "2b", 0.5, 0, 0], ["N", "4h", 0.2797, 0, 0.5], ["N", "4i", 0, 0.2785, 0]], "relaxed_in": "r²SCAN", "starting_structure": "a guess, made by putting other elements into a known structure and scaling its cell"}, "ground_state": {"method": "r²SCAN", "program": "our DFT code", "energy_above_hull_meV_per_atom": 80, "magnetic_order": "none"}, "notes_on_the_results": {"notes": ["Within 1.5 eV of the Fermi level the density of states, per eV and atom and averaged over about 0.1 eV, is highest (0.77) at the lower end of that range. Within 1.5 eV of the Fermi level it is lowest (0.045) at −0.95 eV."]}, "run_times": {"this_property": ["Our DFT code, r²SCAN single point with density of states (8 atoms, 360 k-points, 2,299-point k-mesh for the density of states): 12 s on 16 vCPUs (AMD EPYC)."]}}